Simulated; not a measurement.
{"series": "The cleavage of corundum-type Al2O3 on (0 1 -1 2), with guests on Al sites, 1 in 2 cells", "what_changes": "the guest", "about": "These values are gathered from the members' own records, and the series may have further members that aren't given here. A pair of members is compared in the methods that have both. The methods disagree on it if two put it in opposite orders, each by more than any stated margin, and it's otherwise too close to tell if one is within that margin. Signs are counted likewise. A percentage is null where the mean size is within the margin. Agreement between methods doesn't show that they're right.", "quantities": [{"quantity": "the change in the relaxed work of separation, in eV for each guest", "methods_and_checks": ["The work of separation is the energy to part the crystal at a cut, per unit area, and so is the sum of the two new faces' energies. The rigid one moves the two sides apart with no atom relaxed, and the traction is its slope with the opening. The relaxed work's change for each guest is the guest's energy on the new face less that in the crystal, which is the segregation energy in Rice and Wang's theory of embrittlement. A negative one weakens the crystal. The number of guests is fixed, as in a fast fracture, and every cell is neutral. r²SCAN relaxed a member in VASP 6.6.1 (a patched build), and any other functional is a single point on its structures, strained to its own lattice but for HSE06 and r²SCAN+rVV10. Values of this sort haven't been checked against measurements."], "members": [{"member": "Mg", "note": "The clean slab's relaxation reaches its held middle, whose bonds changed by up to 2.1% and whose forces reach 0.5 eV/Å. So a thicker slab may give a lower work.", "r2SCAN": -1.3, "PBEsol": -1.1, "r2SCAN+rVV10": -1.34, "HSE06": -1.75}, {"member": "Si", "note": "The clean slab's relaxation reaches its held middle, whose bonds changed by up to 2.1% and whose forces reach 0.5 eV/Å. So a thicker slab may give a lower work.", "r2SCAN": -2.81, "PBEsol": -2.53, "r2SCAN+rVV10": -2.82, "HSE06": -2.75}, {"member": "Ca", "note": "The clean slab's relaxation reaches its held middle, whose bonds changed by up to 2.1% and whose forces reach 0.5 eV/Å. So a thicker slab may give a lower work.", "r2SCAN": -3.11, "PBEsol": -2.77, "r2SCAN+rVV10": -3.14, "HSE06": -3.06}, {"member": "Sc", "note": "The clean slab's relaxation reaches its held middle, whose bonds changed by up to 2.1% and whose forces reach 0.5 eV/Å. So a thicker slab may give a lower work.", "r2SCAN": -1.01, "PBEsol": -0.91, "r2SCAN+rVV10": -1.02, "HSE06": -0.93}, {"member": "Ti", "note": "The clean slab's relaxation reaches its held middle, whose bonds changed by up to 2.1% and whose forces reach 0.5 eV/Å. So a thicker slab may give a lower work.", "r2SCAN": -0.95, "PBEsol": -0.87, "r2SCAN+rVV10": -0.95, "HSE06": -0.82}], "agreement": {"margin": 0.03, "all methods": {"on_each_member's_sign": {"agree": 5, "disagree": 0}, "on_each_pair's_order": {"agree": 10, "disagree": 0}}, "PBEsol against r2SCAN": {"on_each_member's_sign": {"agree": 5, "disagree": 0}, "on_each_pair's_order": {"agree": 10, "disagree": 0}, "mean_difference": 0.2, "mean_absolute_difference_as_percent_of_the_mean_size": 10.9, "mean_absolute_difference_in_changes_between_members_as_percent_of_their_mean_size": 11.4}, "r2SCAN+rVV10 against r2SCAN": {"on_each_member's_sign": {"agree": 5, "disagree": 0}, "on_each_pair's_order": {"agree": 10, "disagree": 0}, "mean_difference": -0.018, "mean_absolute_difference_as_percent_of_the_mean_size": 1.0, "mean_absolute_difference_in_changes_between_members_as_percent_of_their_mean_size": 1.6}, "HSE06 against r2SCAN": {"on_each_member's_sign": {"agree": 5, "disagree": 0}, "on_each_pair's_order": {"agree": 10, "disagree": 0}, "mean_difference": -0.026, "mean_absolute_difference_as_percent_of_the_mean_size": 8.4, "mean_absolute_difference_in_changes_between_members_as_percent_of_their_mean_size": 19.4}}}, {"quantity": "the change in the peak of the rigid traction, in per cent", "methods_and_checks": ["The work of separation is the energy to part the crystal at a cut, per unit area, and so is the sum of the two new faces' energies. The rigid one moves the two sides apart with no atom relaxed, and the traction is its slope with the opening. The relaxed work's change for each guest is the guest's energy on the new face less that in the crystal, which is the segregation energy in Rice and Wang's theory of embrittlement. A negative one weakens the crystal. The number of guests is fixed, as in a fast fracture, and every cell is neutral. r²SCAN relaxed a member in VASP 6.6.1 (a patched build), and any other functional is a single point on its structures, strained to its own lattice but for HSE06 and r²SCAN+rVV10. Values of this sort haven't been checked against measurements."], "members": [{"member": "Mg", "note": "The clean slab's relaxation reaches its held middle, whose bonds changed by up to 2.1% and whose forces reach 0.5 eV/Å. So a thicker slab may give a lower work.", "r2SCAN": -9.5, "PBEsol": -9.0, "r2SCAN+rVV10": -9.2}, {"member": "Si", "note": "The clean slab's relaxation reaches its held middle, whose bonds changed by up to 2.1% and whose forces reach 0.5 eV/Å. So a thicker slab may give a lower work.", "r2SCAN": -5.5, "PBEsol": -5.7, "r2SCAN+rVV10": -5.4}, {"member": "Ca", "note": "The clean slab's relaxation reaches its held middle, whose bonds changed by up to 2.1% and whose forces reach 0.5 eV/Å. So a thicker slab may give a lower work.", "r2SCAN": -8.4, "PBEsol": -8.5, "r2SCAN+rVV10": -8.2}, {"member": "Sc", "note": "The clean slab's relaxation reaches its held middle, whose bonds changed by up to 2.1% and whose forces reach 0.5 eV/Å. So a thicker slab may give a lower work.", "r2SCAN": -6.2, "PBEsol": -5.6, "r2SCAN+rVV10": -5.9}, {"member": "Ti", "note": "The clean slab's relaxation reaches its held middle, whose bonds changed by up to 2.1% and whose forces reach 0.5 eV/Å. So a thicker slab may give a lower work.", "r2SCAN": -6.1, "PBEsol": -5.2, "r2SCAN+rVV10": -5.8}], "agreement": {"margin": 1.0, "all methods": {"on_each_member's_sign": {"agree": 5, "disagree": 0}, "on_each_pair's_order": {"agree": 6, "disagree": 0, "too_close_to_tell": 4}}, "PBEsol against r2SCAN": {"on_each_member's_sign": {"agree": 5, "disagree": 0}, "on_each_pair's_order": {"agree": 6, "disagree": 0, "too_close_to_tell": 4}, "mean_difference": 0.34, "mean_absolute_difference_as_percent_of_the_mean_size": 6.4, "mean_absolute_difference_in_changes_between_members_as_percent_of_their_mean_size": 28.2}, "r2SCAN+rVV10 against r2SCAN": {"on_each_member's_sign": {"agree": 5, "disagree": 0}, "on_each_pair's_order": {"agree": 6, "disagree": 0, "too_close_to_tell": 4}, "mean_difference": 0.24, "mean_absolute_difference_as_percent_of_the_mean_size": 3.4, "mean_absolute_difference_in_changes_between_members_as_percent_of_their_mean_size": 4.9}}}]}